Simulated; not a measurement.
{"material": "P6/mmm LaCu₂(10-11) on P6₃mc GaN(10-10)", "family": "metals on semiconductors and insulators", "design": {"substrate": "GaN", "film": "LaCu2", "fit": 1}, "method": "One abrupt interface between two stoichiometric slabs in vacuum, at 0 K, with the film strained to the substrate. Indices are on the axes of each space group's standard setting. Each crystal was relaxed beforehand in r²SCAN+rVV10 in VASP. The learned potential PET-MAD ranked its faces and endings, and with D3 chose the arrangement, and but for magnetic metals and some other magnets set the film's thinning and inner displacements and each slab's far face, which DFT holds as they are. r²SCAN+rVV10 in our DFT code (PAW, 480 eV, dipole correction) relaxed up to 6 Å on each side of the interface, and the same atoms of each slab alone, for up to three pairs of endings. The values are those of the pair with the highest work of separation less the cost of its two cuts, which is the potential's less what the bare slabs gain in DFT. Band edges are those of the unstrained bulk crystals in HSE06, plus any spin–orbit shift from r²SCAN in VASP, lined up by the atoms' potentials in each slab's middle, and followed to the interface along any field there.", "check_against_measurements": {"summary": "The barriers were compared with published measurements on 249 pairs, whatever face was measured and with a pair's two barriers related by its measured gap, and were 0.45 eV off for electrons and 0.53 for holes (root mean square), with the largest misses on wide gaps. Their differences between two substrates under one metal beat predicting none, though for electrons only narrowly without the gaps of over 5 eV, but those between two metals on one substrate didn't: they were 0.44 eV off against 0.38, though 70% of those measured at 0.2 eV or more had the right sign. The works were compared with those of 62 pairs, mostly from liquid drops on ceramics or glass and then raised by 28% (the median by which the solid metals' calculated surface energies exceed their liquids' measured surface tensions), and were 0.76 J/m² too high on average, most of all on nitrides, SiC and diamond, and their differences were worse than predicting none (1.04 against 0.54 J/m²). The dipole is unchecked. Where two metals' barriers were calculated to differ by 0.65 eV or more, the measured difference was typically a third of that, so a ranking of metals is the calculation's, and may not hold in real contacts. The 25 electron barriers that were calculated at 0.6 eV or less, with 1.5 eV or more for holes, were 0.5 eV too low on average. About a fifth of the library was added after this comparison: most of its magnets, ordered alloys and semimetals, every crystal of over 24 atoms, and those with Pr, Nd or a noble gas. Eleven electron barriers with those metals, seven of them Cr's, were then 0.77 eV off, or 0.43 without Cr on BN, which was 2.2 eV too low. Three more were stopped unfinished.", "properties": {"electron barrier": {"bar": "missed, with an error in a change of substrate of 0.63 eV, against a bar of 0.40 and 1.31 for predicting no change", "least_change_taken_as_resolved": "0.65 eV"}, "hole barrier": {"bar": "missed, with an error in a change of substrate of 0.80 eV, against a bar of 0.40 and 1.71 for predicting no change", "least_change_taken_as_resolved": "0.8 eV"}}, "failed": {"a barrier's change between two metals on one substrate": "an error of 0.44 eV, against a bar of 0.40 and 0.38 for predicting no change", "work of separation": "an error in a change of 1.04 J/m², against a bar of 0.45 and 0.54 for predicting no change"}}, "known_limit": "Against measurements of liquid metals on crystals with a gap, this method's works of separation did worse than predicting no change. They are those of ideal, clean faces, and can be many times the measured ones, above all on diamond, SiC and nitrides.", "warnings": ["Nothing tests how far the two crystals would react in time, or whether this interface could be grown. Other faces, endings or oxygen contents can give very different values."], "substrate": {"formula": "GaN", "space_group": "P6_3mc", "lattice_lengths_A": [3.182, 3.182, 5.183], "face": "(10-10)", "cells_in_the_ending": 1, "outer_planes_before_relaxing": "GaN, GaN at 0.9 Å, GaN at 2.8 Å", "on_the_relaxed_bare_face": "each element's outermost atom lies at a depth of 0.0 Å for N and 0.2 Å for Ga", "hse06_gap_eV": 3.2, "r2scan_rvv10_gap_without_spin_orbit_coupling_eV": 2.32, "spin_orbit_coupling_included": true, "bare_ionisation_energy_eV": 6.54, "bare_electron_affinity_eV": 3.34}, "film": {"formula": "LaCu2", "space_group": "P6/mmm", "lattice_lengths_A": [4.283, 4.283, 3.848], "face": "(10-11)", "cells_in_the_ending": 1, "outer_planes_before_relaxing": "Cu, La at 0.4 Å, Cu at 0.9 Å, Cu at 2.7 Å", "on_the_relaxed_bare_face": "each element's outermost atom lies at a depth of 0.0 Å for La and 0.2 Å for Cu", "note": "The lattice lengths are the unstrained crystal's, and the bare levels the strained film's.", "bare_work_function_eV": 2.86}, "fit": "3 cells of LaCu₂(10-11) on 4 of GaN(10-10), with [01-1-1] along [2-42-3], in 66.0 Å² and 157 atoms; the film is strained by −0.9% and −3.0% in the plane and +3.0% along its normal", "values": {"electron_barrier_eV": 1.26, "hole_barrier_eV": 1.94, "work_of_separation_J_per_m2": 2.58, "shortest_distance_across_A": 2.3, "interface_dipole_eV": -1.74}, "standard_errors": {}, "definitions": {"electron_barrier_eV": "The substrate's conduction edge less the Fermi level.", "hole_barrier_eV": "The Fermi level less the substrate's valence edge.", "work_of_separation_J_per_m2": "The energy to part the interface into two relaxed slabs, with the film still strained.", "shortest_distance_across_A": "The shortest distance between an atom of the substrate and one of the film.", "interface_dipole_eV": "How far joining raises the film's levels against the substrate's, from where a common vacuum level puts them."}, "search": ["the learned potential PET-MAD, with D3's dispersion, relaxed 32 placings, and has a work of separation of 2.73 J/m² for this one", "GaN ends, before relaxing and in one cell of its face, in GaN, GaN at 0.9 Å, GaN at 2.8 Å", "LaCu₂ ends, before relaxing and in one cell of its face, in Cu, La at 0.4 Å, Cu at 0.9 Å, Cu at 2.7 Å"], "other_endings": [], "bonding": "shortest distance across 2.30 Å (La–N, the film's atom first); contacts within 1.17 times their covalent radii and 0.7 Å of both atoms' shortest: La–N 6.1 per nm² at 2.30–2.49 Å, Cu–Ga 7.6 per nm² at 2.53–2.97 Å, La–Ga 1.5 per nm² at 2.92 Å", "structure": {"cell_A": [[6.365, 5.183, 0.0], [-6.365, 5.183, 0.0], [0.0, 0.0, 44.8]], "symbols": "Ga N Ga N Ga N Ga N Ga N Ga N Ga N Ga N Ga N Ga N Ga N Ga N Ga N Ga N Ga N Ga N Ga N Ga N Ga N Ga N Ga N Ga N Ga N Ga N Ga N Ga N Ga N Ga N Ga N Ga N Ga N Ga N Ga N Ga N Ga N Ga N Ga N Ga N Ga N Ga N Ga N Ga N Ga N Ga N Ga N Ga N Ga N Ga N Ga N Ga N Ga N Ga N Ga N Ga N Ga N Ga N Cu La Cu Cu La Cu Cu La Cu Cu La Cu Cu La Cu Cu La Cu Cu La Cu Cu La Cu Cu La Cu Cu La Cu Cu La Cu Cu La Cu Cu La Cu Cu La Cu Cu La Cu", "substrate_atoms": 112, "positions_from_the_learned_potential_A": [[-0.0, 10.2, 7.35], [0.0, 8.41, 7.09], [-1.59, 7.79, 7.89], [-1.59, 5.84, 7.97], [4.77, 5.16, 9.87], [-1.59, 8.41, 9.81], [3.18, 2.61, 10.72], [-3.18, 5.83, 10.73], [-0.0, 10.37, 12.57], [-0.0, 8.41, 12.57], [-1.59, 7.77, 13.49], [-1.59, 5.82, 13.49], [4.77, 5.18, 15.33], [-1.59, 8.41, 15.33], [-3.18, 7.77, 16.24], [-3.18, 5.82, 16.24], [-0.0, 10.37, 18.08], [-0.0, 8.41, 18.08], [-1.59, 7.77, 19.0], [-1.59, 5.82, 19.0], [4.77, 5.19, 20.82], [-1.59, 8.42, 20.84], [3.19, 2.61, 21.75], [-3.18, 5.83, 21.69], [-6.33, 5.18, 23.52], [-0.03, 8.42, 23.65], [-1.62, 7.72, 24.62], [-1.6, 5.76, 24.53], [3.18, 5.01, 7.35], [3.18, 3.22, 7.09], [1.59, 2.61, 7.89], [-4.77, 5.84, 7.97], [1.59, 5.16, 9.87], [1.59, 3.22, 9.81], [0.0, 2.61, 10.72], [-0.0, 0.65, 10.73], [3.18, 5.18, 12.57], [3.18, 3.23, 12.57], [1.59, 2.59, 13.49], [-4.77, 5.82, 13.49], [1.59, 5.18, 15.33], [1.59, 3.23, 15.33], [0.0, 2.59, 16.24], [0.0, 0.64, 16.24], [3.18, 5.18, 18.08], [3.18, 3.23, 18.08], [1.59, 2.59, 19.0], [-4.77, 5.82, 19.0], [1.6, 5.19, 20.82], [1.59, 3.24, 20.84], [0.01, 2.59, 21.77], [0.01, 0.64, 21.72], [3.18, 5.17, 23.59], [3.19, 3.22, 23.61], [1.62, 2.54, 24.61], [-4.76, 5.77, 24.52], [-3.18, 5.01, 7.35], [-3.18, 3.22, 7.09], [1.59, 7.79, 7.89], [1.59, 5.84, 7.97], [-4.77, 5.16, 9.87], [1.59, 8.41, 9.81], [0.0, 7.79, 10.72], [-0.0, 5.83, 10.73], [-3.18, 5.18, 12.57], [-3.18, 3.23, 12.57], [1.59, 7.77, 13.49], [1.59, 5.82, 13.49], [-4.77, 5.18, 15.33], [1.59, 8.41, 15.33], [0.0, 7.77, 16.24], [0.0, 5.82, 16.24], [-3.18, 5.18, 18.08], [-3.18, 3.23, 18.08], [1.59, 7.77, 19.0], [1.59, 5.82, 19.0], [-4.78, 5.17, 20.8], [1.59, 8.41, 20.87], [-0.01, 7.78, 21.77], [-0.01, 5.82, 21.71], [-3.18, 5.18, 23.46], [-3.18, 3.25, 23.66], [1.58, 7.8, 24.59], [1.57, 5.85, 24.4], [-0.0, 5.01, 7.35], [0.0, 3.22, 7.09], [-1.59, 2.61, 7.89], [4.77, 5.84, 7.97], [-1.59, 5.16, 9.87], [-1.59, 3.22, 9.81], [-3.18, 2.61, 10.72], [3.18, 5.83, 10.73], [-0.0, 5.18, 12.57], [-0.0, 3.23, 12.57], [-1.59, 2.59, 13.49], [4.77, 5.82, 13.49], [-1.59, 5.18, 15.33], [-1.59, 3.23, 15.33], [3.18, 7.77, 16.24], [3.18, 5.82, 16.24], [-0.0, 5.18, 18.08], [-0.0, 3.23, 18.08], [-1.59, 2.59, 19.0], [4.77, 5.82, 19.0], [-1.59, 5.17, 20.8], [-1.59, 3.22, 20.86], [3.18, 7.75, 21.78], [3.18, 5.81, 21.75], [-0.03, 5.19, 23.51], [0.03, 3.24, 23.65], [-1.57, 2.62, 24.6], [4.79, 5.85, 24.4], [-1.09, 6.47, 37.49], [-3.22, 4.43, 37.71], [-3.21, 7.5, 36.99], [3.16, 4.47, 35.63], [-1.09, 7.43, 34.75], [-3.21, 5.27, 34.6], [-3.21, 6.85, 32.64], [-1.09, 4.68, 32.18], [-1.09, 7.69, 31.72], [-1.06, 9.18, 29.64], [-3.21, 7.1, 29.65], [-1.13, 5.03, 28.8], [-1.13, 7.5, 27.54], [0.8, 5.26, 26.49], [3.15, 3.18, 26.72], [3.15, 6.47, 37.49], [1.03, 4.43, 37.71], [1.03, 7.5, 36.99], [-5.33, 4.47, 35.63], [3.15, 7.43, 34.75], [1.03, 5.27, 34.6], [1.03, 6.85, 32.64], [3.16, 4.68, 32.18], [3.15, 7.69, 31.72], [-3.2, 3.99, 29.61], [1.06, 7.03, 29.71], [3.15, 4.89, 28.61], [3.15, 7.18, 27.52], [5.49, 5.27, 26.51], [1.13, 8.33, 27.05], [1.03, 1.28, 37.49], [5.27, 4.43, 37.71], [-1.09, 2.32, 36.99], [-1.09, 4.47, 35.63], [1.03, 2.25, 34.75], [5.28, 5.27, 34.6], [-1.09, 1.67, 32.64], [-5.33, 4.68, 32.18], [1.03, 2.51, 31.72], [1.0, 4.0, 29.64], [-1.11, 1.84, 29.71], [-5.29, 5.02, 28.79], [1.07, 2.31, 27.55], [-3.21, 5.27, 26.38], [-1.19, 3.15, 27.07]], "relaxed_positions_A": [[-0.0, 10.2, 7.35], [0.0, 8.41, 7.09], [-1.59, 7.79, 7.89], [-1.59, 5.84, 7.97], [4.77, 5.16, 9.87], [-1.59, 8.41, 9.81], [3.18, 2.61, 10.72], [-3.18, 5.83, 10.73], [0.0, 10.37, 12.57], [0.0, 8.41, 12.57], [-1.59, 7.77, 13.49], [-1.59, 5.82, 13.49], [4.77, 5.18, 15.33], [-1.59, 8.41, 15.33], [-3.18, 7.77, 16.24], [-3.18, 5.82, 16.24], [0.0, 10.37, 18.08], [0.0, 8.41, 18.08], [-1.59, 7.77, 19.0], [-1.59, 5.82, 19.0], [4.77, 5.18, 20.83], [-1.59, 8.41, 20.84], [3.18, 2.6, 21.76], [-3.18, 5.83, 21.68], [-6.33, 5.17, 23.54], [-0.03, 8.4, 23.64], [-1.62, 7.73, 24.64], [-1.61, 5.76, 24.51], [3.18, 5.01, 7.35], [3.18, 3.22, 7.09], [1.59, 2.61, 7.89], [-4.77, 5.84, 7.97], [1.59, 5.16, 9.87], [1.59, 3.22, 9.81], [0.0, 2.61, 10.72], [-0.0, 0.65, 10.73], [3.18, 5.18, 12.57], [3.18, 3.23, 12.57], [1.59, 2.59, 13.49], [-4.77, 5.82, 13.49], [1.59, 5.18, 15.33], [1.59, 3.23, 15.33], [0.0, 2.59, 16.24], [0.0, 0.64, 16.24], [3.18, 5.18, 18.08], [3.18, 3.23, 18.08], [1.59, 2.59, 19.0], [-4.77, 5.82, 19.0], [1.59, 5.18, 20.83], [1.59, 3.23, 20.84], [0.01, 2.58, 21.78], [0.01, 0.63, 21.72], [3.18, 5.16, 23.59], [3.18, 3.21, 23.6], [1.62, 2.55, 24.64], [-4.75, 5.77, 24.5], [-3.18, 5.01, 7.35], [-3.18, 3.22, 7.09], [1.59, 7.79, 7.89], [1.59, 5.84, 7.97], [-4.77, 5.16, 9.87], [1.59, 8.41, 9.81], [0.0, 7.79, 10.72], [-0.0, 5.83, 10.73], [-3.18, 5.18, 12.57], [-3.18, 3.23, 12.57], [1.59, 7.77, 13.49], [1.59, 5.82, 13.49], [-4.77, 5.18, 15.33], [1.59, 8.41, 15.33], [0.0, 7.77, 16.24], [0.0, 5.82, 16.24], [-3.18, 5.18, 18.08], [-3.18, 3.23, 18.08], [1.59, 7.77, 19.0], [1.59, 5.82, 19.0], [-4.78, 5.17, 20.81], [1.59, 8.4, 20.85], [-0.01, 7.76, 21.78], [-0.01, 5.82, 21.72], [-3.18, 5.18, 23.46], [-3.18, 3.23, 23.63], [1.58, 7.79, 24.59], [1.57, 5.83, 24.41], [-0.0, 5.01, 7.35], [0.0, 3.22, 7.09], [-1.59, 2.61, 7.89], [4.77, 5.84, 7.97], [-1.59, 5.16, 9.87], [-1.59, 3.22, 9.81], [-3.18, 2.61, 10.72], [3.18, 5.83, 10.73], [0.0, 5.18, 12.57], [0.0, 3.23, 12.57], [-1.59, 2.59, 13.49], [4.77, 5.82, 13.49], [-1.59, 5.18, 15.33], [-1.59, 3.23, 15.33], [3.18, 7.77, 16.24], [3.18, 5.82, 16.24], [0.0, 5.18, 18.08], [0.0, 3.23, 18.08], [-1.59, 2.59, 19.0], [4.77, 5.82, 19.0], [-1.59, 5.17, 20.81], [-1.59, 3.22, 20.86], [3.18, 7.74, 21.78], [3.18, 5.8, 21.74], [-0.04, 5.17, 23.53], [0.03, 3.22, 23.64], [-1.58, 2.61, 24.6], [4.8, 5.83, 24.41], [-1.1, 6.63, 37.6], [-3.22, 4.59, 37.82], [-3.22, 7.67, 37.1], [3.15, 4.63, 35.74], [-1.09, 7.6, 34.86], [-3.21, 5.44, 34.71], [-3.21, 7.02, 32.75], [-1.09, 4.84, 32.29], [-1.09, 7.85, 31.83], [-1.1, 9.27, 29.74], [-3.22, 7.14, 29.69], [-1.11, 5.02, 28.84], [-1.14, 7.59, 27.57], [0.88, 5.32, 26.55], [3.15, 3.2, 26.67], [3.15, 6.63, 37.6], [1.02, 4.59, 37.82], [1.02, 7.67, 37.1], [-5.34, 4.63, 35.74], [3.15, 7.6, 34.86], [1.03, 5.44, 34.71], [1.03, 7.02, 32.75], [3.15, 4.84, 32.29], [3.15, 7.85, 31.83], [-3.21, 4.06, 29.69], [1.03, 7.14, 29.75], [3.15, 4.91, 28.67], [3.14, 7.27, 27.57], [5.4, 5.33, 26.57], [1.12, 8.37, 27.01], [1.02, 1.45, 37.6], [5.27, 4.59, 37.82], [-1.1, 2.48, 37.1], [-1.09, 4.63, 35.74], [1.03, 2.41, 34.86], [5.27, 5.44, 34.71], [-1.09, 1.84, 32.75], [-5.34, 4.84, 32.29], [1.03, 2.67, 31.83], [1.03, 4.09, 29.74], [-1.09, 1.95, 29.75], [-5.31, 5.01, 28.83], [1.07, 2.4, 27.58], [-3.21, 5.29, 26.37], [-1.19, 3.19, 27.03]], "largest_force_eV_per_A": 0.042}, "run_times": ["structure search with the learned potential PET-MAD and D3 (157 atoms): 275 s on 16 vCPUs (AMD EPYC).", "r²SCAN+rVV10 potentials and edges of a bulk crystal in our DFT code (4 atoms): 6 s on 16 vCPUs (Intel Xeon).", "HSE06 band edges of a bulk crystal in our DFT code (4 atoms): 9 s on 16 vCPUs (Intel Xeon).", "r²SCAN+rVV10 relaxation of a slab in our DFT code, 3 runs (45 to 157 atoms): 36 to 422 s each on 16 vCPUs (AMD EPYC, Intel Xeon).", "r²SCAN+rVV10 single point of a slab in our DFT code, 3 runs (45 to 157 atoms): 80 to 339 s each on 16 vCPUs (AMD EPYC, Intel Xeon)."]}